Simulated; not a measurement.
{"formula": "CsPoF6", "space_group": "R-3m", "property": "effective masses", "method": {"name": "r²SCAN without spin–orbit coupling or phonons, as the bare bands' conductivity masses, averaged over each edge's carriers at 300 K", "program": "The DFT code and BoltzTraP2 26.3.1"}, "notes": ["A carrier's mass is the harmonic mean over directions.", "The distance to the next band is the least at one k-point, among the states within 0.1 eV of the edge.", "The moments are held in their order, which a real crystal may have lost at 300 K. Another order, even of nearly the same energy, can halve or double a heavy mass.", "Values are capped at 50 mₑ. A heavier mass is only rough, and the interpolation's noise can make it far too light.", "The magnetic cell is 4 times as large as the crystal's primitive cell. That folds the bands, so the next band can be the same one, brought from another wavevector.", "The remaining notes are on the crystal's structure and ground state.", "Nearly all the compounds of Po from which the hull is built are copies of like elements' compounds, so a missing competing phase is likelier than usual.", "r²SCAN can choose the wrong magnetic order, or give one to a crystal that really has none."], "caution": "Some of these results are doubtful; see the notes after them.", "structure": {"cell": {"a": 8.229, "c": 8.28}, "sites": [["Cs", "3a", 0, 0, 0], ["Po", "3b", 0, 0, 0.5], ["F", "18h", 0.1154, 0.8846, 0.6482]], "relaxed_in": "r²SCAN", "starting_structure": "a guess, made by putting other elements into another crystal's structure, with its cell estimated from like compounds, by learned potentials and a fit to DFT's volumes"}, "values": {"electron_mass_mₑ": 7.2, "electron_masses_by_direction_mₑ": {"in the ab plane": 5.0, "along c": "over 50"}, "electron_density_of_states_mass_mₑ": 4.6, "effective_density_of_conduction_states_at_300_K_per_cm3": 2.5e+20, "distance_to_the_next_conduction_band_of_its_spin_eV": 0.03, "hole_mass_mₑ": 45, "hole_masses_by_direction_mₑ": {"in the ab plane": 31, "along c": "over 50"}, "hole_density_of_states_mass_mₑ": 26, "effective_density_of_valence_states_at_300_K_per_cm3": 3.3e+21, "distance_to_the_next_valence_band_of_its_spin_eV": 0.0}, "ground_state": {"method": "r²SCAN", "program": "dft", "energy_above_hull_meV_per_atom": 0, "magnetic_order": "antiferromagnetic"}, "notes_on_the_results": {"notes": ["Electrons: 4.98 mₑ in the ab plane and 56 along c, with a harmonic mean of 7.15. Their density-of-states mass, with all bands and valleys, is 4.59 mₑ. At the edge's own wavevector, the next band of its spin lies 0.15 eV higher. Among the states within 0.1 eV of the edge, that vertical distance falls to about 0.03 eV.", "Holes: 31.3 mₑ in the ab plane and 450 along c, with a harmonic mean of 45.3. Their density-of-states mass, with all bands and valleys, is 25.8 mₑ. At the edge's own wavevector, the next band of its spin lies 0.02 eV lower. Among the states within 0.1 eV of the edge, that vertical distance falls to zero.", "The gap of these bands, 0.66 eV, is well under HSE06's, 1.61, so their edges may be other states than the real ones, or have other shapes.", "The remaining notes are on the crystal's structure and ground state.", "Each spin is spread over several atoms or lies between them. The spin density's absolute value adds up to 1.12 μB per formula unit, and the moments within atomic spheres, without their signs, to 0.92. The state that counts as parallel spins has a net moment of 1.00 μB per formula unit.", "The ground state's band edges weren't searched for again with spin–orbit coupling, so its gap with that may be too wide.", "Where a spin is spread over several atoms, as here, the gap in r²SCAN was typically about half of HSE06's in our tests."], "on_the_method": {"known_error": "We have no test on magnets or on bands as narrow as its electrons' and holes', whose masses depend strongly on the functional, and whose real carriers often hop as small polarons."}}, "run_times": {"this_property": ["r²SCAN single point with band energies (32 atoms, 108 k-points, bands at 16 k-points, spin-polarised): 5.5 min on 4 vCPUs (Intel Xeon).", "r²SCAN single point with band energies, 3 runs (32 atoms, 108 k-points, spin-polarised): from 2.3 min (bands at 111 k-points) to 5.7 min (bands at 320 k-points) on 16 vCPUs (Intel Xeon), summing to 12 min.", "BoltzTraP2, band interpolation and Boltzmann transport (32 atoms, 8 bands, 95 irreducible k-points): 2 s on 4 vCPUs (Intel Xeon).", "Together these used 3.5 vCPU-hours."]}}